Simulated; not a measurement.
{"series": "Reactions of RuCl2(CO)3 in the gas: insertion at Ru–Cl", "what_changes": "the other molecule", "about": "These values are gathered from the members' own records, and the series may have further members that aren't given here. A pair of members is compared in the methods that have both. The methods disagree on it if two put it in opposite orders, each by more than any stated margin, and it's otherwise too close to tell if one is within that margin. Signs are counted likewise. A percentage is null where the mean size is within the margin. Agreement between methods doesn't show that they're right.", "quantities": [{"quantity": "the reaction's enthalpy at 298 K, in kJ/mol", "methods_and_checks": ["Single points in def2-TZVPD in PySCF, on ωB97X-D3(BJ) structures (or in a few cases ωB97X-V's) that the learned potential OrbMol-v2 proposed, with harmonic thermal terms. Each is one reaction of free molecules in the gas, which was listed by rule, and the pair may react faster in another way. Against measurements on small molecules, ωB97M-V missed three of our five marks. Its reaction enthalpies are off by 7 kJ/mol on average (8%) in 27 cases with no transition metal, which passed, and by 20 (24%) in 14 with one, which missed. Its 16 rates of abstraction are off threefold on average, which passed. Its 12 other rates are off twentyfold, and their changes between like cases by 106%, which missed. The worst are its only two of transition metals: Ti(NMe2)4 with NH3 is ten million times too slow, for no known reason, and Fe(CO)4 with H2, which changes spin, 20,000 times too fast. Its 20 activation energies are off by 7 kJ/mol (42%), which missed. In that order CCSD(T), which lacks that Ti case, is off by 6%, 16%, elevenfold, eightfold and 21%. Four more cases have no calculated rate. Nearly all the rates are of silanes and germanes, and none is of Mo, W, Ru, Rh or Ir, nor of an exchange between centres, a silylation, an addition to an oxo or a transfer of O."], "members": [{"member": "RuCl2(CO)3 + SiCl2 → Ru(SiCl3)Cl(CO)3", "note": "Its own record has doubts.", "ωB97M-V": -281.2, "PW6B95-D3(BJ)": -281.6, "PBE0-D3(BJ)": -293.0, "r²SCAN-D4": -285.6}, {"member": "RuCl2(CO)3 + SiF2 → Ru(SiClF2)Cl(CO)3", "note": "Its own record has doubts.", "ωB97M-V": -278.6, "PW6B95-D3(BJ)": -281.8, "PBE0-D3(BJ)": -292.8, "r²SCAN-D4": -294.4}, {"member": "RuCl2(CO)3 + SiH2 → Ru(SiH2Cl)Cl(CO)3", "note": "Its own record has doubts.", "ωB97M-V": -359.0, "PW6B95-D3(BJ)": -366.5, "PBE0-D3(BJ)": -374.6, "r²SCAN-D4": -371.7}], "agreement": {"margin": 4.0, "all methods": {"on_each_member's_sign": {"agree": 3, "disagree": 0}, "on_each_pair's_order": {"agree": 2, "disagree": 0, "too_close_to_tell": 1}}, "PW6B95-D3(BJ) against ωB97M-V": {"on_each_member's_sign": {"agree": 3, "disagree": 0}, "on_each_pair's_order": {"agree": 2, "disagree": 0, "too_close_to_tell": 1}, "mean_difference": -3.7, "mean_absolute_difference_as_percent_of_the_mean_size": 1.2, "mean_absolute_difference_in_changes_between_members_as_percent_of_their_mean_size": 8.8}, "PBE0-D3(BJ) against ωB97M-V": {"on_each_member's_sign": {"agree": 3, "disagree": 0}, "on_each_pair's_order": {"agree": 2, "disagree": 0, "too_close_to_tell": 1}, "mean_difference": -13.9, "mean_absolute_difference_as_percent_of_the_mean_size": 4.5, "mean_absolute_difference_in_changes_between_members_as_percent_of_their_mean_size": 4.7}, "r²SCAN-D4 against ωB97M-V": {"on_each_member's_sign": {"agree": 3, "disagree": 0}, "on_each_pair's_order": {"agree": 2, "disagree": 0, "too_close_to_tell": 1}, "mean_difference": -11.0, "mean_absolute_difference_as_percent_of_the_mean_size": 3.6, "mean_absolute_difference_in_changes_between_members_as_percent_of_their_mean_size": 14.2}}}, {"quantity": "the enthalpy of the fastest path's highest saddle over the free reactants at 298 K, in kJ/mol", "methods_and_checks": ["Single points in def2-TZVPD in PySCF, on ωB97X-D3(BJ) structures (or in a few cases ωB97X-V's) that the learned potential OrbMol-v2 proposed, with harmonic thermal terms. Each is one reaction of free molecules in the gas, which was listed by rule, and the pair may react faster in another way. Against measurements on small molecules, ωB97M-V missed three of our five marks. Its reaction enthalpies are off by 7 kJ/mol on average (8%) in 27 cases with no transition metal, which passed, and by 20 (24%) in 14 with one, which missed. Its 16 rates of abstraction are off threefold on average, which passed. Its 12 other rates are off twentyfold, and their changes between like cases by 106%, which missed. The worst are its only two of transition metals: Ti(NMe2)4 with NH3 is ten million times too slow, for no known reason, and Fe(CO)4 with H2, which changes spin, 20,000 times too fast. Its 20 activation energies are off by 7 kJ/mol (42%), which missed. In that order CCSD(T), which lacks that Ti case, is off by 6%, 16%, elevenfold, eightfold and 21%. Four more cases have no calculated rate. Nearly all the rates are of silanes and germanes, and none is of Mo, W, Ru, Rh or Ir, nor of an exchange between centres, a silylation, an addition to an oxo or a transfer of O."], "members": [{"member": "RuCl2(CO)3 + SiCl2 → Ru(SiCl3)Cl(CO)3", "note": "Its own record has doubts.", "ωB97M-V": -213.8, "PW6B95-D3(BJ)": -214.8, "PBE0-D3(BJ)": -224.8, "r²SCAN-D4": -219.9}, {"member": "RuCl2(CO)3 + SiF2 → Ru(SiClF2)Cl(CO)3", "note": "Its own record has doubts.", "ωB97M-V": -221.5, "PW6B95-D3(BJ)": -223.5, "PBE0-D3(BJ)": -234.5, "r²SCAN-D4": -236.3}], "agreement": {"margin": 4.0, "all methods": {"on_each_member's_sign": {"agree": 2, "disagree": 0}, "on_each_pair's_order": {"agree": 1, "disagree": 0}}, "PW6B95-D3(BJ) against ωB97M-V": {"on_each_member's_sign": {"agree": 2, "disagree": 0}, "on_each_pair's_order": {"agree": 1, "disagree": 0}, "mean_difference": -1.5, "mean_absolute_difference_as_percent_of_the_mean_size": 0.7, "mean_absolute_difference_in_changes_between_members_as_percent_of_their_mean_size": 13.0}, "PBE0-D3(BJ) against ωB97M-V": {"on_each_member's_sign": {"agree": 2, "disagree": 0}, "on_each_pair's_order": {"agree": 1, "disagree": 0}, "mean_difference": -12.0, "mean_absolute_difference_as_percent_of_the_mean_size": 5.5, "mean_absolute_difference_in_changes_between_members_as_percent_of_their_mean_size": 26.0}, "r²SCAN-D4 against ωB97M-V": {"on_each_member's_sign": {"agree": 2, "disagree": 0}, "on_each_pair's_order": {"agree": 1, "disagree": 0}, "mean_difference": -10.5, "mean_absolute_difference_as_percent_of_the_mean_size": 4.8, "mean_absolute_difference_in_changes_between_members_as_percent_of_their_mean_size": 113.0}}}]}